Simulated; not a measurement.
{"reaction": "AlH(CH3)2 + AlI3 → Al(CH3)2I + AlHI2", "what": "Exchange of ligands in the gas: H on Al changes places with I on the Al of AlI3.", "about": "One reaction of two uncharged molecules in the gas. The first is a precursor for atomic layer or chemical vapour deposition, a fragment of one or the product of its earlier exchanges, and the other a co-reactant, etchant, by-product or radical that it may meet. Such reactions run where doses overlap, and are only analogues of those on a surface. The reaction was listed by rule, so the same pair may react faster in another way, and its molecules may never have been made. Each is taken as a monomer, though some, such as BH3 and many of Al's, dimerise. Formulas show which atoms are joined, and no multiple bonds.", "method": {"program": "PySCF 2.15.1, in Gaussian basis sets with density fitting. Elements beyond Kr have scalar-relativistic core potentials, and lighter ones no relativity.", "search": "The learned potential OrbMol-v2 searched each molecule's shapes, conformers and spins. It sought the path from random guesses with the bonds half made, and by drawing the free molecules together, and followed each saddle down on both sides. Isomers of one complex are taken to interconvert freely.", "structures": "The lowest few forms of each molecule and the lowest path's saddles were relaxed in ωB97X-D3(BJ), in def2-TZVP with def2-SVP on C and H. So were that path's intermediates, and the reactants' complex and the deepest one where the potential binds them by over 34 kJ/mol, in one whole spin. That functional also gave the harmonic vibrations (by finite differences), the dipoles, the Mayer bond orders and the Hirshfeld charges, whose free atoms are spherical, spin-restricted Hartree–Fock ones.", "energies": "Single points on those structures in def2-TZVPD, with no counterpoise correction. ωB97M-V is the main method, and each molecule has the spin that is lowest in it. Open shells are unrestricted, and so is a singlet saddle, pair's complex or molecule with a partly filled d shell, where ωB97X-D3(BJ) finds that lower. Those states were tested for stability only in that functional, from which the others start. The d⁰ molecules of Cr, Ru and Os were tested too, unless a doubt says otherwise, but are taken as open shells only where all four functionals prefer that by 8 kJ/mol or more, since exact exchange favours it. Other singlet molecules are restricted and untested. r²SCAN has no exact exchange, and usually puts barriers too low. Spin–orbit coupling is left out, but for the levels of free O, OH and halogen atoms, which are from separate first-order PBE0 runs in our DFT code.", "CCSD(T)": "On restricted Hartree–Fock orbitals with a frozen core, in def2-TZVPP, plus MP2's change on going to def2-QZVPP. It isn't extrapolated to a complete basis. Transition metals' outer s and p shells, and the d shells of Ga to Br and In to I, are correlated in these valence bases with no counterpoise correction, which overbinds their saddles and complexes (by up to 26 kJ/mol, or 39%, in a few tests in MP2).", "thermal_terms": "Ideal gases at 1 bar, of rigid rotors with unscaled harmonic vibrations, each in one conformer. The entropy of modes under about 100 cm⁻¹ is damped by Grimme's formula. All the methods share these terms.", "rates": "Transition-state theory from the free reactants over each saddle, with Eckart's tunnelling. That is in series with their meeting, as hard spheres 5 Å across, and with the products' parting, by detailed balance with such a meeting (or for a single product, with its falling apart at kT/h). They're forward rates, in the limit of high pressure, with any complex in a steady state. An error of 10 kJ/mol changes one eightfold at 300 °C. The shared entropies' error can be tenfold too, and isn't in the spread."}, "known_errors": ["Against measurements on small molecules, ωB97M-V missed three of our five marks. Its reaction enthalpies are off by 7 kJ/mol on average (8%) in 27 cases with no transition metal, which passed, and by 20 (24%) in 14 with one, which missed. Its 16 rates of abstraction are off threefold on average, which passed. Its 12 other rates are off twentyfold, and their changes between like cases by 106%, which missed. The worst are its only two of transition metals: Ti(NMe2)4 with NH3 is ten million times too slow, for no known reason, and Fe(CO)4 with H2, which changes spin, 20,000 times too fast. Its 20 activation energies are off by 7 kJ/mol (42%), which missed. In that order CCSD(T), which lacks that Ti case, is off by 6%, 16%, elevenfold, eightfold and 21%. Four more cases have no calculated rate. Nearly all the rates are of silanes and germanes, and none is of Mo, W, Ru, Rh or Ir, nor of an exchange between centres, a silylation, an addition to an oxo or a transfer of O.", "In 47 random cases with a rate, most of them small, a separate search from other random starts gave one over ten times higher in 1 (2%), by 300,000 times, and over ten times lower in 2.", "DFT refines only the potential's lowest saddle for a stage, unless that fails. "], "molecules": {"AlH(CH3)2": {"spin": "singlet", "reacting_bonds": ["Al–H 1.59 Å, order 0.94"], "charges_e": ["Al +0.55"], "dipole_D": 0.75, "symmetry_number": 2}, "AlI3": {"spin": "singlet", "reacting_bonds": ["Al–I 2.43 Å, order 1.29"], "charges_e": ["Al +0.35"], "dipole_D": 0.01, "symmetry_number": 6}, "Al(CH3)2I": {"spin": "singlet", "reacting_bonds": ["Al–I 2.47 Å, order 1.13"], "charges_e": ["Al +0.53"], "dipole_D": 2.25, "symmetry_number": 2}, "AlHI2": {"spin": "singlet", "reacting_bonds": ["Al–H 1.57 Å, order 0.96"], "charges_e": ["Al +0.41"], "dipole_D": 0.61, "symmetry_number": 2}}, "reaction_enthalpy_at_298_K_kJ_mol": {"ωB97M-V": -22.4, "PW6B95-D3(BJ)": -19.6, "PBE0-D3(BJ)": -21.3, "r²SCAN-D4": -22.5, "CCSD(T)": -20.5, "range": "2.9 kJ/mol, 14% of their mean size", "signs": "agree"}, "of_which_zero_point_kJ_mol": 1.9, "reaction_entropy_at_298_K_J_mol_K": 10.6, "ωB97M-V_reaction_free_energy_at_1_bar_kJ_mol": {"100 °C": -26.6, "200 °C": -28.1, "300 °C": -29.7, "400 °C": -31.3}, "paths": [{"whole_spin": "singlet", "tries": 64, "path": "The lowest found. A lower one may exist.", "stages": [{"no_barrier": "On the potential the free reactants can fall together into an intermediate with both the old and the new bonds with no barrier. ωB97X-D3(BJ) single points at 21 places on that approach, from +2 to -176 kJ/mol over those molecules in their lowest spins, show none over 4 kJ/mol, though one between two of them wouldn't show, and that functional and basis tend to bind more than ωB97M-V does."}, {"no_barrier": "On the potential the free products can fall together into an intermediate with both the old and the new bonds with no barrier. ωB97X-D3(BJ) single points at 23 places on that approach, from +2 to -156 kJ/mol over those molecules in their lowest spins, show none over 4 kJ/mol, though one between two of them wouldn't show, and that functional and basis tend to bind more than ωB97M-V does."}], "lowest_complexes_found": [{"what": "an intermediate with both the old and the new bonds", "enthalpy_over_the_free_reactants_at_298_K_kJ_mol": {"ωB97M-V": -134.7, "PW6B95-D3(BJ)": -143.6, "PBE0-D3(BJ)": -146.4, "r²SCAN-D4": -139.4, "range": "11.7 kJ/mol, 8% of their mean size", "signs": "agree"}, "entropy_at_298_K_J_mol_K": -171.3, "parting": ["Al–H 1.74 Å, order 0.41", "Al–I 2.58 Å, order 0.77"], "forming": ["Al–I 2.67 Å, order 0.57", "Al–H 1.67 Å, order 0.53"], "other_bonds_between_the_two": ["Al–Al 2.84 Å, order 0.20"], "charge_on_the_first_reactants_atoms_e": 0.01}, {"what": "the reactants' complex", "enthalpy_over_the_free_reactants_at_298_K_kJ_mol": {"ωB97M-V": -99.5, "PW6B95-D3(BJ)": -106.4, "PBE0-D3(BJ)": -109.3, "r²SCAN-D4": -100.2, "range": "9.8 kJ/mol, 9% of their mean size", "signs": "agree"}, "entropy_at_298_K_J_mol_K": -183.7, "parting": ["Al–H 1.58 Å, order 0.97", "Al–I 2.59 Å, order 0.75"], "forming": ["Al–I 2.64 Å, order 0.61", "Al–H 3.93 Å, order 0.00"], "other_bonds_between_the_two": ["Al–Al 2.82 Å, order 0.16", "C–Al 2.06 Å, order 0.76"], "charge_on_the_first_reactants_atoms_e": 0.04}]}], "rates": {"no_saddle": "The methods enter only by the reaction's free energy, so their agreement says nothing of the rate's error.", "°C": [100, 200, 300, 400], "log10_rate_constant_cm3_per_molecule_and_s": {"hard spheres": [-9.5, -9.5, -9.4, -9.4]}, "ωB97M-V_log10_chance_per_collision": [0.0, 0.0, 0.0, 0.0], "ωB97M-V_limited_at_300_°C_by": "the reactants' meeting, so this is only a ceiling, and the need to line up can make the real rate far lower"}, "run_times": ["search over shapes, conformers and spins, with the learned potential OrbMol-v2, 4 runs (4 to 10 atoms): 13 to 20 s each on 4 vCPUs (AMD EPYC).", "ωB97X-D3(BJ) relaxations and vibrations, and single points in four functionals, in PySCF, 3 runs (4 to 10 atoms): 106 to 277 s each on 4 vCPUs (AMD EPYC).", "ωB97X-D3(BJ) relaxations and vibrations, and single points in four functionals, in PySCF (4 atoms): 127 s on 8 vCPUs (AMD EPYC).", "search for a reaction's path, with the learned potential OrbMol-v2 (14 atoms): 308 s on 16 vCPUs (AMD EPYC).", "ωB97X-D3(BJ) single points along a path, in PySCF, 2 runs (14 atoms): 328 to 361 s each on 8 vCPUs (Intel Xeon).", "ωB97X-D3(BJ) relaxation of a complex, its vibrations, and single points in four functionals, in PySCF, 2 runs (14 atoms): 913 to 1,464 s each on 8 vCPUs (AMD EPYC).", "CCSD(T) in a triple-zeta basis, and MP2 in that and a quadruple-zeta one, in PySCF (10 atoms): 158 s on 4 vCPUs (AMD EPYC).", "CCSD(T) in a triple-zeta basis, and MP2 in that and a quadruple-zeta one, in PySCF, 3 runs (4 to 10 atoms): 106 to 289 s each on 8 vCPUs (AMD EPYC)."]}